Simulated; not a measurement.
{"formula": "Ca2Cu2ZrS5", "space_group": "C2/m", "property": "effective masses", "method": {"name": "r²SCAN without spin–orbit coupling or phonons, as the bare bands' conductivity masses, averaged over each edge's carriers at 300 K", "program": "The DFT code and BoltzTraP2 26.3.1"}, "notes": ["A carrier's mass is the harmonic mean over directions.", "The distance to the next band is the least at one k-point, among the states within 0.1 eV of the edge.", "Coordinates of k are in the reciprocal axes of the conventional cell.", "The remaining notes are on the crystal's structure and ground state.", "r²SCAN puts Cu's and Ag's filled d levels too high, so such a compound's gap is typically 0.6 to 1.1 eV too narrow, and can close."], "caution": "Some of these results are doubtful; see the notes after them.", "structure": {"cell": {"a": 12.559, "b": 3.772, "c": 9.126, "beta": 116.22}, "sites": [["Ca", "4i", 0.1669, 0, 0.7043], ["Cu", "4i", 0.4376, 0, 0.7042], ["Zr", "2a", 0, 0, 0], ["S", "2d", 0, 0.5, 0.5], ["S", "4i", 0.1658, 0, 0.2961], ["S", "4i", 0.3827, 0, 0.0649]], "relaxed_in": "r²SCAN", "starting_structure": "a guess, made by putting other elements into a structure that a learned potential had relaxed, and scaling its cell"}, "values": {"electron_mass_mₑ": 0.5, "electron_masses_by_direction_mₑ": {"along b": 0.3, "at 10° from [10−1]": 0.43, "at 10° from [101]": 3.3}, "electron_density_of_states_mass_mₑ": 0.68, "effective_density_of_conduction_states_at_300_K_per_cm3": 1.4e+19, "conduction_bottom_at": "zone-boundary point k = (1, 0, 0)", "distance_to_the_next_conduction_band_eV": 1.5, "hole_mass_mₑ": 0.91, "hole_masses_by_direction_mₑ": {"along b": 0.47, "at 2° from c": 1.3, "at 2° from the normal to the bc plane": 2.8}, "hole_density_of_states_mass_mₑ": 1.1, "effective_density_of_valence_states_at_300_K_per_cm3": 2.9e+19, "valence_top_at": "Γ", "distance_to_the_next_valence_band_eV": 0.07}, "ground_state": {"method": "r²SCAN", "program": "dft", "energy_above_hull_meV_per_atom": 11, "magnetic_order": "none"}, "notes_on_the_results": {"notes": ["The gap of these bands, 0.24 eV, is well under HSE06's with spin–orbit coupling, 0.85, so their edges may be other states than the real ones, or have other shapes."], "on_the_method": {"known_error": "These bands' gap is far from HSE06's, which our tests don't cover, and a light band's mass can then be off by a factor of two or more."}}, "run_times": {"this_property": ["r²SCAN single point with band energies, 5 runs (10 atoms, 120 k-points): from 8 s (bands at 85 k-points) to 22 s (bands at 254 k-points) on 16 vCPUs (AMD EPYC), summing to 74 s.", "BoltzTraP2, band interpolation and Boltzmann transport (10 atoms, 4 bands, 590 irreducible k-points): 6 s on 4 vCPUs (Intel Xeon).", "Together these used 20 vCPU-minutes."]}}